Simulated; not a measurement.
{"series": "Adsorption of MoO2Cl2 on hydroxylated HfO₂", "what_changes": "its form and face", "about": "These values are gathered from the members' own records, and the series may have further members that aren't given here. A pair of members is compared in the methods that have both. The methods disagree on it if two put it in opposite orders, each by more than any stated margin, and it's otherwise too close to tell if one is within that margin. Signs are counted likewise. A percentage is null where the mean size is within the margin. Agreement between methods doesn't show that they're right.", "quantities": [{"quantity": "adsorption energy, in eV", "methods_and_checks": ["Plane-wave PAW DFT, with one adsorbate in a periodic slab's cell. A learned potential proposed the poses, r²SCAN+rVV10 relaxed the best, and the other functionals took its lowest structure, which they relaxed again on metals and left as it was elsewhere, so another form may be lower in them. Each value is for the lowest structure found in which the adsorbate stays whole, counted from the clean slab and the free adsorbate, and is negative for binding. A member that reacted in every start, or in effect in its lowest structure, is missing. Reactions weren't searched for and no barrier was calculated, so a member with no remark on a lower product may be only metastable too. Members can also differ in their cell, as each one's coverage shows, and unlike surfaces in their slab's thickness and in how fully they're ended."], "members": [{"member": "hydroxylated monoclinic HfO₂(-111), with 2.3 terminal OH and 2.3 bridging OH per nm²", "note": "0.8 per nm²; O bonded to the surface's Hf at 2.17 Å; its class is unchecked against measurements", "r²SCAN+rVV10": -2.41, "rev-vdW-DF2": -1.9, "RPBE-D3": -1.52, "HSE06-D3": -2.44, "ωB97M-V": -2.41}, {"member": "hydroxylated monoclinic HfO₂(001), with 7.6 bridging OH per nm²", "note": "0.9 per nm²; Mo bonded to the surface's O at 1.92 Å, hydrogen-bonded; its class is unchecked against measurements", "r²SCAN+rVV10": -2.1, "rev-vdW-DF2": -1.67, "RPBE-D3": -1.43, "HSE06-D3": -2.22, "ωB97M-V": -2.11}, {"member": "amorphous HfO₂ with 6.7 OH per nm²", "note": "0.8 per nm²; O bonded to the surface's Hf at 2.21 Å, hydrogen-bonded, reaching below the outermost atoms; its class is unchecked against measurements", "r²SCAN+rVV10": -1.93, "rev-vdW-DF2": -1.51, "RPBE-D3": -1.18, "HSE06-D3": -1.88, "ωB97M-V": -1.87}], "agreement": {"margin": 0.05, "all methods": {"on_each_member's_sign": {"agree": 3, "disagree": 0}, "on_each_pair's_order": {"agree": 3, "disagree": 0}}, "rev-vdW-DF2 against r²SCAN+rVV10": {"on_each_member's_sign": {"agree": 3, "disagree": 0}, "on_each_pair's_order": {"agree": 3, "disagree": 0}, "mean_difference": 0.453, "mean_absolute_difference_as_percent_of_the_mean_size": 21.1, "mean_absolute_difference_in_changes_between_members_as_percent_of_their_mean_size": 18.8}, "RPBE-D3 against r²SCAN+rVV10": {"on_each_member's_sign": {"agree": 3, "disagree": 0}, "on_each_pair's_order": {"agree": 3, "disagree": 0}, "mean_difference": 0.77, "mean_absolute_difference_as_percent_of_the_mean_size": 35.9, "mean_absolute_difference_in_changes_between_members_as_percent_of_their_mean_size": 45.8}, "HSE06-D3 against r²SCAN+rVV10": {"on_each_member's_sign": {"agree": 3, "disagree": 0}, "on_each_pair's_order": {"agree": 3, "disagree": 0}, "mean_difference": -0.0333, "mean_absolute_difference_as_percent_of_the_mean_size": 3.1, "mean_absolute_difference_in_changes_between_members_as_percent_of_their_mean_size": 35.4}, "ωB97M-V against r²SCAN+rVV10": {"on_each_member's_sign": {"agree": 3, "disagree": 0}, "on_each_pair's_order": {"agree": 3, "disagree": 0}, "mean_difference": 0.0167, "mean_absolute_difference_as_percent_of_the_mean_size": 1.1, "mean_absolute_difference_in_changes_between_members_as_percent_of_their_mean_size": 14.6}}}]}